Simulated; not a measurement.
{"series": "Core-level shifts of Ge in 4H-SiC", "what_changes": "its site, its partner and the charge", "about": "These values are gathered from the members' own records, and the series may have further members that aren't given here. A pair of members is compared in the methods that have both. The methods disagree on it if two put it in opposite orders, each by more than any stated margin, and it's otherwise too close to tell if one is within that margin. Signs are counted likewise. A percentage is null where the mean size is within the margin. Agreement between methods doesn't show that they're right.", "quantities": [{"quantity": "its Ge 2p shift, against the line of Ge_Si(0) in the same crystal, in eV", "methods_and_checks": ["Each is a ΔSCF shift in VASP, with a whole core hole, on r²SCAN's structure in a cell of 160 sites, and is positive for a higher binding energy. A small v is a vacancy. This method missed its lab check: r²SCAN's shifts of hosts' atoms were a mean 56% off those measured for the same bonds at surfaces, at interfaces and in films, mostly too large at charged defects and too small at neutral ones, and its shifts of guests were 89% off. That of Si–H in silicon had the wrong sign, and no metal's line was checked."], "members": [{"member": "As_Si–Ge_Si(+1)", "note": "The Ge has 4 C at 1.95 to 1.98 Å. The site of Si that holds As is of kind 1 of 2, which has 4 C at 1.88 to 1.89 Å in the perfect crystal. The site of Si that holds Ge is of kind 2 of 2, which has 4 C at 1.89 to 1.90 Å in the perfect crystal.", "r²SCAN": 0.44, "HSE06": 0.45, "PBEsol": 0.43}, {"member": "B_C–Ge_Si(-1)", "note": "The Ge has 1 B at 1.95 Å and 3 C at 1.97 to 1.98 Å. The site of C that holds B is of kind 2 of 2, which has 4 Si at 1.89 Å in the perfect crystal. The site of Si that holds Ge is of kind 2 of 2, which has 4 C at 1.89 to 1.90 Å in the perfect crystal.", "r²SCAN": -1.08, "HSE06": -1.09, "PBEsol": -1.02}, {"member": "B_Si–Ge_Si(-1)", "note": "The Ge has 4 C at 1.96 to 1.98 Å. The site of Si that holds Ge is of kind 2 of 2, which has 4 C at 1.89 to 1.90 Å in the perfect crystal. The site of Si that holds B is of kind 2 of 2, which has 4 C at 1.89 to 1.90 Å in the perfect crystal.", "r²SCAN": -0.51, "HSE06": -0.51, "PBEsol": -0.49}, {"member": "Be_Si–Ge_Si(-2)", "note": "The Ge has 4 C at 1.91 to 1.98 Å. The site of Si that holds Ge is of kind 2 of 2, which has 4 C at 1.89 to 1.90 Å in the perfect crystal. The site of Si that holds Be is of kind 2 of 2, which has 4 C at 1.89 to 1.90 Å in the perfect crystal.", "r²SCAN": -0.98, "HSE06": -0.98, "PBEsol": -0.95}, {"member": "C_Si–Ge_Si(0)", "note": "The Ge has 4 C at 1.94 to 2.00 Å. The site of Si that holds Ge is of kind 2 of 2, which has 4 C at 1.89 to 1.90 Å in the perfect crystal. The site of Si that holds C is of kind 1 of 2, which has 4 C at 1.88 to 1.89 Å in the perfect crystal.", "r²SCAN": -0.04, "HSE06": -0.03, "PBEsol": -0.03}, {"member": "F_C–Ge_Si(+1)", "note": "The Ge has 3 C at 1.95 to 2.05 Å. The site of C that holds F is of kind 2 of 2, which has 4 Si at 1.89 Å in the perfect crystal. The site of Si that holds Ge is of kind 2 of 2, which has 4 C at 1.89 to 1.90 Å in the perfect crystal.", "r²SCAN": -0.15, "HSE06": -0.12, "PBEsol": -0.08}, {"member": "F_C–Ge_Si(+3)", "note": "The Ge has 3 C at 1.89 Å and 1 F at 2.36 Å. The site of C that holds F is of kind 1 of 2, which has 4 Si at 1.88 to 1.90 Å in the perfect crystal. The site of Si that holds Ge is of kind 2 of 2, which has 4 C at 1.89 to 1.90 Å in the perfect crystal.", "r²SCAN": 2.04, "HSE06": 2.15, "PBEsol": 1.91}, {"member": "F_C–Ge_Si(-1)", "note": "The Ge has 3 C at 1.95 to 2.06 Å and 1 F at 2.48 Å. The site of C that holds F is of kind 1 of 2, which has 4 Si at 1.88 to 1.90 Å in the perfect crystal. The site of Si that holds Ge is of kind 1 of 2, which has 4 C at 1.88 to 1.89 Å in the perfect crystal.", "r²SCAN": -0.92, "HSE06": -0.89, "PBEsol": -0.86}, {"member": "Ge_Si–F_i(-1)", "note": "The Ge has 4 C at 1.96 to 1.98 Å. The site of Si that holds Ge is of kind 1 of 2, which has 4 C at 1.88 to 1.89 Å in the perfect crystal.", "r²SCAN": -0.43, "HSE06": -0.44, "PBEsol": -0.42}, {"member": "Ge_Si–Ge_Si(0)", "note": "The Ge has 4 C at 1.95 to 1.97 Å. The site of Si that holds Ge is of kind 2 of 2, which has 4 C at 1.89 to 1.90 Å in the perfect crystal. The site of Si that holds Ge is of kind 2 of 2, which has 4 C at 1.89 to 1.90 Å in the perfect crystal.", "r²SCAN": -0.03, "HSE06": -0.04, "PBEsol": -0.03}, {"member": "Ge_Si–H_i(+1)", "note": "The Ge has 4 C at 1.94 to 2.04 Å. The site of Si that holds Ge is of kind 2 of 2, which has 4 C at 1.89 to 1.90 Å in the perfect crystal.", "r²SCAN": 0.94, "HSE06": 0.97, "PBEsol": 0.88}, {"member": "Ge_Si–N_C(+1)", "note": "The Ge has 3 C at 1.93 Å and 1 N at 2.03 Å. The site of Si that holds Ge is of kind 2 of 2, which has 4 C at 1.89 to 1.90 Å in the perfect crystal. The site of C that holds N is of kind 1 of 2, which has 4 Si at 1.88 to 1.90 Å in the perfect crystal.", "r²SCAN": 1.01, "HSE06": 1.04, "PBEsol": 0.96}, {"member": "Ge_Si–O_C(+2)", "note": "The Ge has 3 C at 1.90 Å and 1 O at 2.24 Å. The site of C that holds O is of kind 1 of 2, which has 4 Si at 1.88 to 1.90 Å in the perfect crystal. The site of Si that holds Ge is of kind 2 of 2, which has 4 C at 1.89 to 1.90 Å in the perfect crystal.", "r²SCAN": 1.72, "HSE06": 1.81, "PBEsol": 1.61}, {"member": "Ge_Si–O_C(0)", "note": "The Ge has 3 C at 1.96 to 2.07 Å and 1 O at 2.45 Å. The site of Si that holds Ge is of kind 2 of 2, which has 4 C at 1.89 to 1.90 Å in the perfect crystal. The site of C that holds O is of kind 2 of 2, which has 4 Si at 1.89 Å in the perfect crystal.", "r²SCAN": -0.65, "HSE06": -0.63, "PBEsol": -0.57}, {"member": "Ge_Si–P_Si(+1)", "note": "The Ge has 4 C at 1.95 to 1.99 Å. The site of Si that holds Ge is of kind 2 of 2, which has 4 C at 1.89 to 1.90 Å in the perfect crystal. The site of Si that holds P is of kind 1 of 2, which has 4 C at 1.88 to 1.89 Å in the perfect crystal.", "r²SCAN": 0.46, "HSE06": 0.47, "PBEsol": 0.45}, {"member": "Ge_Si–Ti_Si(0)", "note": "The Ge has 4 C at 1.95 to 1.97 Å. The site of Si that holds Ge is of kind 2 of 2, which has 4 C at 1.89 to 1.90 Å in the perfect crystal. The site of Si that holds Ti is of kind 1 of 2, which has 4 C at 1.88 to 1.89 Å in the perfect crystal.", "r²SCAN": 0.01, "HSE06": 0.01, "PBEsol": 0.01}, {"member": "Ge_Si–V_Si(+1)", "note": "The Ge has 4 C at 1.95 to 1.99 Å. The site of Si that holds Ge is of kind 2 of 2, which has 4 C at 1.89 to 1.90 Å in the perfect crystal. The site of Si that holds V is of kind 1 of 2, which has 4 C at 1.88 to 1.89 Å in the perfect crystal.", "r²SCAN": 0.46, "HSE06": 0.49, "PBEsol": 0.45}, {"member": "Ge_Si–v_C(+2)", "note": "The Ge has 3 C at 1.95 to 1.96 Å. The empty site of C is of kind 2 of 2, which has 4 Si at 1.89 Å in the perfect crystal. The site of Si that holds Ge is of kind 2 of 2, which has 4 C at 1.89 to 1.90 Å in the perfect crystal.", "r²SCAN": 0.82, "HSE06": 0.9, "PBEsol": 0.8}, {"member": "Ge_Si–v_C(-2)", "note": "The Ge has 3 C at 2.00 to 2.04 Å and 1 Si at 2.55 Å. The empty site of C is of kind 2 of 2, which has 4 Si at 1.89 Å in the perfect crystal. The site of Si that holds Ge is of kind 2 of 2, which has 4 C at 1.89 to 1.90 Å in the perfect crystal.", "r²SCAN": -1.78, "HSE06": -1.78, "PBEsol": -1.68}, {"member": "Ge_Si–v_C(0)", "note": "The Ge has 3 C at 1.96 to 2.10 Å. The empty site of C is of kind 2 of 2, which has 4 Si at 1.89 Å in the perfect crystal. The site of Si that holds Ge is of kind 2 of 2, which has 4 C at 1.89 to 1.90 Å in the perfect crystal.", "r²SCAN": -0.47, "HSE06": -0.43, "PBEsol": -0.44}], "agreement": {"margin": 0.1, "all methods": {"on_each_member's_sign": {"agree": 16, "disagree": 0, "too_close_to_tell": 4}, "on_each_pair's_order": {"agree": 173, "disagree": 0, "too_close_to_tell": 17}}, "HSE06 against r²SCAN": {"on_each_member's_sign": {"agree": 17, "disagree": 0, "too_close_to_tell": 3}, "on_each_pair's_order": {"agree": 175, "disagree": 0, "too_close_to_tell": 15}, "mean_difference": 0.0245, "mean_absolute_difference_as_percent_of_the_mean_size": 3.7, "mean_absolute_difference_in_changes_between_members_as_percent_of_their_mean_size": 3.2}, "PBEsol against r²SCAN": {"on_each_member's_sign": {"agree": 16, "disagree": 0, "too_close_to_tell": 4}, "on_each_pair's_order": {"agree": 173, "disagree": 0, "too_close_to_tell": 17}, "mean_difference": 0.0035, "mean_absolute_difference_as_percent_of_the_mean_size": 5.8, "mean_absolute_difference_in_changes_between_members_as_percent_of_their_mean_size": 6.0}}}]}